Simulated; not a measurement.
{"formula": "LiAtO3", "space_group": "P6_3", "property": "band gap", "method": {"name": "HSE06, without phonons or spin–orbit coupling, but for the values that name the coupling", "program": "dft", "known_error": "We have no test against measurement on compounds of Po or At, and in our tests on 56 of Tl, Pb or Bi, HSE06 without spin–orbit coupling missed the measured gap by 0.5 eV on average, and was usually too wide."}, "notes": ["HSE06's band edges were sought on its k-mesh, at points where the ground state's bands lie at or near their edges, and where its own levels pointed to a narrower gap. So a place that symmetry doesn't fix is usually taken from those bands, and is only rough.", "The change that spin–orbit coupling makes to the gap is from HSE06 made self-consistent with it.", "In our tests on 16 gaps under 4 eV, HSE06 with the coupling was 0.2 eV narrower than measured on average, and it can be 1 eV narrower in an ionic crystal.", "Coordinates of k are in the reciprocal axes of the conventional cell.", "The remaining notes are on the crystal's structure and ground state.", "Nearly all the compounds of At from which the hull is built are copies of like elements' compounds, so a missing competing phase is likelier than usual.", "Spin–orbit coupling, left out unless a result names it, is strong in At. In our r²SCAN tests it raised four astatides' formation energies by 0.2 eV per At atom, lowered KAtF₄'s by as much, and narrowed the astatides' gaps by up to 0.9 eV."], "caution": "The crystal's structure or ground state is in some doubt; see the notes after the results.", "structure": {"cell": {"a": 5.426, "c": 4.94}, "sites": [["Li", "2a", 0, 0, 0], ["At", "2b", "1/3", "2/3", 0.0336], ["O", "6c", 0.0535, 0.3354, 0.2418]], "relaxed_in": "r²SCAN", "starting_structure": "a guess, made by putting other elements into another crystal's structure, with its cell estimated from like compounds, by learned potentials and a fit to DFT's volumes"}, "values": {"band_gap_eV": 3.9, "gap_type": "indirect", "valence_top_at": "Γ", "conduction_bottom_at": "K", "least_direct_gap_eV": 4.36, "least_direct_gap_at": "near k = (0.32, 0.34, 0.06)", "band_gap_with_spin_orbit_eV": 2.88, "least_direct_gap_with_spin_orbit_eV": 3.23}, "ground_state": {"method": "r²SCAN", "program": "dft", "energy_above_hull_meV_per_atom": 26, "band_gap_eV": 3.2, "band_gap_with_spin_orbit_eV": 2.2, "magnetic_order": "none"}, "notes_on_the_results": {"notes": ["The remaining notes are on the crystal's structure and ground state.", "The crystal lies 26 meV per atom above another structure of this formula, one built by analogy with a form of NaIO₃, in space group Pnma."]}, "run_times": {"this_property": ["HSE06 single point with band energies, 2 runs (10 atoms): 27 s (36 k-points, bands at 3 k-points) and 44 s (4×4×4 k-mesh, bands at 4 k-points) on 16 vCPUs (Intel Xeon).", "HSE06+SOC single point with band energies (10 atoms, 36 k-points, bands at 3 k-points): 91 s on 16 vCPUs (Intel Xeon).", "Together these used 43 vCPU-minutes."]}}